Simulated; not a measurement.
{"reaction": "Ir(Me-amd)(CO)2 + N2H4 → Ir(Me-amd)(NH2)2(CO)2", "what": "Oxidative addition in the gas: the metal inserts into the N–NH2 bond of N2H4.", "abbreviations": {"Me-amd": "N,N'-dimethylacetamidinate, C4H9N2"}, "about": "One reaction of two uncharged molecules in the gas. The first is a precursor for atomic layer or chemical vapour deposition, a fragment of one or the product of its earlier exchanges, and the other a co-reactant, etchant, by-product or radical that it may meet. Such reactions run where doses overlap, and are only analogues of those on a surface. The reaction was listed by rule, so the same pair may react faster in another way, and its molecules may never have been made. Each is taken as a monomer, though some, such as BH3 and many of Al's, dimerise. Formulas show which atoms are joined, and no multiple bonds.", "method": {"program": "PySCF 2.15.1, in Gaussian basis sets with density fitting. Elements beyond Kr have scalar-relativistic core potentials, and lighter ones no relativity.", "search": "The learned potential OrbMol-v2 searched each molecule's shapes, conformers and spins. It sought the path from random guesses with the bonds half made, and by drawing the free molecules together, and followed each saddle down on both sides. Isomers of one complex are taken to interconvert freely.", "structures": "The lowest few forms of each molecule and the lowest path's saddles were relaxed in ωB97X-D3(BJ), in def2-TZVP with def2-SVP on C and H. So were that path's intermediates, and the reactants' complex and the deepest one where the potential binds them by over 34 kJ/mol, in one whole spin. That functional also gave the harmonic vibrations (by finite differences), the dipoles, the Mayer bond orders and the Hirshfeld charges, whose free atoms are spherical, spin-restricted Hartree–Fock ones.", "energies": "Single points on those structures in def2-TZVPD, with no counterpoise correction. ωB97M-V is the main method, and each molecule has the spin that is lowest in it. Open shells are unrestricted, and so is a singlet saddle, pair's complex or molecule with a partly filled d shell, where ωB97X-D3(BJ) finds that lower. Those states were tested for stability only in that functional, from which the others start. The d⁰ molecules of Cr, Ru and Os were tested too, unless a doubt says otherwise, but are taken as open shells only where all four functionals prefer that by 8 kJ/mol or more, since exact exchange favours it. Other singlet molecules are restricted and untested. r²SCAN has no exact exchange, and usually puts barriers too low. Spin–orbit coupling is left out, but for the levels of free O, OH and halogen atoms, which are from separate first-order PBE0 runs in our DFT code.", "thermal_terms": "Ideal gases at 1 bar, of rigid rotors with unscaled harmonic vibrations, each in one conformer. The entropy of modes under about 100 cm⁻¹ is damped by Grimme's formula. All the methods share these terms.", "rates": "Transition-state theory from the free reactants over each saddle, with Eckart's tunnelling. That is in series with their meeting, as hard spheres 5 Å across, and with the products' parting, by detailed balance with such a meeting (or for a single product, with its falling apart at kT/h). They're forward rates, in the limit of high pressure, with any complex in a steady state. An error of 10 kJ/mol changes one eightfold at 300 °C. The shared entropies' error can be tenfold too, and isn't in the spread."}, "known_errors": ["Against measurements on small molecules, ωB97M-V missed three of our five marks. Its reaction enthalpies are off by 7 kJ/mol on average (8%) in 27 cases with no transition metal, which passed, and by 20 (24%) in 14 with one, which missed. Its 16 rates of abstraction are off threefold on average, which passed. Its 12 other rates are off twentyfold, and their changes between like cases by 106%, which missed. The worst are its only two of transition metals: Ti(NMe2)4 with NH3 is ten million times too slow, for no known reason, and Fe(CO)4 with H2, which changes spin, 20,000 times too fast. Its 20 activation energies are off by 7 kJ/mol (42%), which missed. In that order CCSD(T), which lacks that Ti case, is off by 6%, 16%, elevenfold, eightfold and 21%. Four more cases have no calculated rate. Nearly all the rates are of silanes and germanes, and none is of Mo, W, Ru, Rh or Ir, nor of an exchange between centres, a silylation, an addition to an oxo or a transfer of O.", "In 47 random cases with a rate, most of them small, a separate search from other random starts gave one over ten times higher in 1 (2%), by 300,000 times, and over ten times lower in 2.", "DFT refines only the potential's lowest saddle for a stage, unless that fails. "], "molecules": {"Ir(Me-amd)(CO)2": {"spin": "singlet", "charges_e": ["Ir +0.06"], "dipole_D": 4.9, "symmetry_number": 1}, "N2H4": {"spin": "singlet", "reacting_bonds": ["N–N 1.42 Å, order 1.08"], "charges_e": ["N -0.23"], "dipole_D": 2.04, "symmetry_number": 2}, "Ir(Me-amd)(NH2)2(CO)2": {"spin": "singlet", "reacting_bonds": ["Ir–N 2.05 Å, order 0.82", "Ir–N 2.06 Å, order 0.84"], "charges_e": ["Ir +0.32"], "dipole_D": 1.85, "symmetry_number": 1}}, "the_parted_bond_in_the_product": "N–N 2.86 Å, order 0.00", "reaction_enthalpy_at_298_K_kJ_mol": {"ωB97M-V": -52.5, "PW6B95-D3(BJ)": -38.3, "PBE0-D3(BJ)": -44.1, "r²SCAN-D4": -71.2, "range": "32.9 kJ/mol, 64% of their mean size", "signs": "agree"}, "of_which_zero_point_kJ_mol": -0.8, "reaction_entropy_at_298_K_J_mol_K": -173.7, "ωB97M-V_reaction_free_energy_at_1_bar_kJ_mol": {"100 °C": 11.9, "200 °C": 28.3, "300 °C": 44.1, "400 °C": 59.6}, "paths": [{"whole_spin": "singlet", "tries": 312, "path": "The lowest found. A lower one may exist.", "stages": [{"saddle_between": "the reactants' complex and the product, by descents on the potential, whose saddle is like this one", "imaginary_mode_cm-1": "823i", "enthalpy_over_the_free_reactants_at_298_K_kJ_mol": {"ωB97M-V": 201.4, "PW6B95-D3(BJ)": 195.0, "PBE0-D3(BJ)": 190.1, "r²SCAN-D4": 152.4, "range": "49.0 kJ/mol, 27% of their mean size", "signs": "agree"}, "of_which_zero_point_kJ_mol": -0.9, "entropy_at_298_K_J_mol_K": -194.9, "parting": ["N–N 2.01 Å, order 0.59"], "forming": ["Ir–N 2.23 Å, order 0.49", "Ir–N 2.00 Å, order 0.79"], "charge_on_the_first_reactants_atoms_e": -0.06, "spin_on_them": -0.33, "structure_Å": "Ir 0.00 0.00 0.00; C 0.00 -2.47 1.71; H -0.12 -2.75 2.77; H 0.46 -3.32 1.18; H -1.01 -2.34 1.31; N 0.75 -1.22 1.54; C 1.81 -1.02 2.35; C 2.29 -2.18 3.20; H 3.35 -2.07 3.46; H 2.18 -3.14 2.68; H 1.73 -2.24 4.15; N 2.39 0.15 2.43; C 3.52 0.35 3.31; H 3.82 1.41 3.27; H 3.30 0.12 4.37; H 4.41 -0.24 3.02; C -0.10 -1.51 -1.11; O -0.12 -2.42 -1.80; C -0.98 1.01 -1.23; O -1.61 1.64 -1.95; N 1.79 1.33 -0.02; H 2.35 1.15 0.83; H 1.77 2.32 -0.24; N 0.25 1.55 1.25; H 0.83 1.39 2.06; H 0.01 2.52 1.08"}], "lowest_complexes_found": [{"what": "the reactants' complex", "enthalpy_over_the_free_reactants_at_298_K_kJ_mol": {"ωB97M-V": -25.1, "PW6B95-D3(BJ)": -22.9, "PBE0-D3(BJ)": -25.3, "r²SCAN-D4": -26.3, "range": "3.4 kJ/mol, 14% of their mean size", "signs": "agree"}, "entropy_at_298_K_J_mol_K": -144.7, "parting": ["N–N 1.43 Å, order 1.08"], "forming": ["Ir–N 3.63 Å, order 0.00", "Ir–N 4.18 Å, order 0.00"], "charge_on_the_first_reactants_atoms_e": 0.0}]}], "rates": {"°C": [100, 200, 300, 400], "log10_rate_constant_cm3_per_molecule_and_s": {"ωB97M-V": [-44.5, -38.4, -34.3, -31.3], "PW6B95-D3(BJ)": [-43.6, -37.6, -33.7, -30.8], "PBE0-D3(BJ)": [-42.9, -37.1, -33.2, -30.5], "r²SCAN-D4": [-37.7, -32.9, -29.8, -27.5], "range": [6.8, 5.5, 4.5, 3.8]}, "ωB97M-V_log10_chance_per_collision": [-35.1, -29.0, -25.0, -22.1], "ωB97M-V_limited_at_300_°C_by": "a saddle", "ωB97M-V_tunnelling_factor_at_the_highest_saddle": [1.6, 1.3, 1.2, 1.1]}, "doubts": ["A single product has to lose its energy in collisions, so at a reactor's low pressure the rate can be far lower, or the product may fall apart in another way.", "Some of these results are doubtful; see the notes after them."], "notes_on_the_results": {"doubts": ["The singlet saddle mixes spins (⟨S²⟩ is 0.11 in ωB97M-V, for 0), so one determinant describes it poorly, and nothing was projected out."]}, "run_times": ["search over shapes, conformers and spins, with the learned potential OrbMol-v2, 2 runs (6 to 20 atoms): 16 to 117 s each on 4 vCPUs (AMD EPYC).", "ωB97X-D3(BJ) relaxations and vibrations, and single points in four functionals, in PySCF, 2 runs (20 to 26 atoms): 1,633 to 7,883 s each on 16 vCPUs (AMD EPYC, Intel Xeon).", "ωB97X-D3(BJ) relaxations and vibrations, and single points in four functionals, in PySCF (6 atoms): 35 s on 4 vCPUs (AMD EPYC).", "search over shapes, conformers and spins, with the learned potential OrbMol-v2 (26 atoms): 384 s on 16 vCPUs (AMD EPYC).", "search for a reaction's path, with the learned potential OrbMol-v2, 3 runs (26 atoms): 1,065 to 2,122 s each on 16 vCPUs (AMD EPYC, Intel Xeon).", "ωB97X-D3(BJ) saddle search and vibrations, and single points in four functionals, in PySCF (26 atoms): 8,217 s on 16 vCPUs (AMD EPYC).", "ωB97X-D3(BJ) relaxation of a complex, its vibrations, and single points in four functionals, in PySCF (26 atoms): 4,698 s on 16 vCPUs (AMD EPYC)."]}